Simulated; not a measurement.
{"property": "ideal tensile strength", "host": "RuSi", "host_structure": "B2", "load": "tension along [2 1 0]", "series": ["Ideal strengths of B2 RuSi", "The ideal strength of B2 crystals in tension along [2 1 0]"], "definition": "The crystal is stretched along [2 1 0], which is z, with its atoms and the other five stresses relaxed. The x axis is along [0 0 1]. The ideal strength is the first peak of the true stress against the engineering strain, along a path that keeps the cell's periodicity and the symmetry that the load leaves. It is an upper bound for a crystal with no defects, and real ones usually fail far below it.", "method": "r²SCAN, PBEsol and RPBE each relaxed the crystal and followed its own path, in VASP 6.6.1 (a patched build), in a cell of 2 atoms with 6,750 k-points and Methfessel–Paxton smearing of 0.2 eV. All values are from plane waves to 600 eV and the PAW datasets Ru_sv_GW and Si. Stresses were corrected for the basis's Pulay stress. An optimiser of ours relaxed whatever the load's symmetry leaves free, until what was left should change the stress by about 1% or 0.02 GPa, though a point, even the peak, can be some 6% high where the crystal is about to give way. The highest point was then nudged, within that symmetry, and relaxed again more tightly. A fall of under 2% or 0.12 GPa isn't counted as a peak. The peak is the highest calculated point, so its strain can be off by half a step, and its stress can be about 2% low. The runs had no spin, and at the highest stress a start from parallel moments found no lower state. r²SCAN's path was tested near its highest stress, and further back if it was unstable there. The test took the phonons by finite displacements (Phonopy), at the 16 wavevectors of a supercell of 32 atoms with 160 k-points, and long waves in every direction from the elastic constants under that stress. It misses instabilities at other wavevectors, and any that has healed by that strain. Wavevectors are in the conventional cell's reciprocal vectors. A long wave's stiffness isn't given where a phonon at Γ is imaginary. There is no spin–orbit coupling, zero-point motion or temperature.", "known_errors": "On the cases calculated so far, the main method missed its check against published measurements, most of them taken from abstracts or at second hand: the limit in tension should be at least the strength of the best whiskers, nanowires and sheets, and was 2.4 times that at the median of 31 axes. But it was over 10% below in 5, mostly fcc metals along [1 1 0], whose measurements are themselves doubtful. Over all, the order was right in 84% of the pairs whose measurements differ by over 30%. In a sample of cases, a finer k-mesh with less smearing moved most peaks by under 1%, but several metals' by up to 7%. Where a curve pauses, the mesh can also decide whether that pause counts as the first peak, and so change the value severalfold. Single points in a second code, our DFT code, on the same structures gave most peak stresses within 2%, and all over 1 GPa within 6%. A metal's first slope is less certain than its peak. ", "peak_stress_GPa": {"r2SCAN": 29.5, "PBEsol": 29.4, "RPBE": 25.4}, "agreement": "The methods span 4.1 GPa, or 15% of their mean size.", "strain_at_the_peak_percent": {"r2SCAN": 20.0, "PBEsol": 17.5, "RPBE": 17.5}, "how_the_path_ends": {"r2SCAN, PBEsol and RPBE": "The stress passes through a smooth peak."}, "earlier_instability": "In r²SCAN the path becomes unstable at about 6.8% strain and 18.5 GPa, which is 63% of its highest stress, by a soft phonon at Γ. Beyond that the crystal would leave this path. It may fail there, or turn into a less symmetric form that carries more, which wasn't followed.", "peak_stress_over_modulus_under_this_load_r2SCAN": 0.1, "unstrained_crystal": {"space_group": "Pm-3m (221)", "conventional_cell_to_which_the_indices_refer": {"r2SCAN": {"a_ang": 2.913}, "PBEsol": {"a_ang": 2.911}, "RPBE": {"a_ang": 2.948}}, "modulus_under_this_load_from_the_elastic_constants_r2SCAN_GPa": 294, "the_same_from_a_parabola_through_the_path's_first_three_points_r2SCAN_GPa": 282, "structure_r2SCAN": {"cell_ang": [[0.0, 1.303, 2.606], [0.0, -2.606, 1.303], [2.913, 0.0, 0.0]], "atoms_ang": ["Ru 0.000 0.000 0.000", "Si 1.457 -0.651 1.954"]}}, "path_r2SCAN": {"columns": ["strain_percent", "stress_GPa", "energy_meV_per_atom", "volume_change_percent", "strain_along_x_percent", "strain_along_y_percent", "the_Ru–Ru_bond_that_stretches_most_ang"], "rows": ["0.0 | 0.0 | 0.0 | 0.0 | 0.0 | 0.0 | 2.913", "1.0 | 2.86 | 1.1 | 0.4 | -0.1 | -0.5 | 2.927", "2.5 | 7.3 | 6.8 | 1.0 | -0.3 | -1.1 | 2.95", "5.0 | 14.2 | 27.2 | 2.3 | -0.5 | -2.1 | 2.992", "7.5 | 20.3 | 59.6 | 3.8 | -0.7 | -2.8 | 3.036", "10.0 | 24.6 | 101.3 | 5.2 | -0.9 | -3.5 | 3.084", "12.5 | 27.2 | 148.9 | 6.5 | -1.2 | -4.2 | 3.139", "15.0 | 28.5 | 199.6 | 7.7 | -1.5 | -4.9 | 3.199", "17.5 | 29.2 | 251.4 | 8.9 | -1.9 | -5.5 | 3.262", "20.0 | 29.5 | 303.6 | 10.2 | -2.1 | -6.2 | 3.322", "21.2 | 29.1 | 329.5 | 10.7 | -2.3 | -6.6 | 3.357", "22.5 | 27.5 | 354.2 | 10.6 | -3.0 | -6.9 | 3.412"]}, "tests_of_stability_r2SCAN": {"columns": ["strain_percent", "lowest_phonon", "stiffness_of_the_softest_long_wave_GPa"], "rows": ["5.0 | 2.96 THz at q = (0, 0, 0.5) | 64.7", "7.5 | 2.12i THz at Γ | –", "10.0 | 4.17i THz at Γ | –", "15.0 | 5.98i THz at Γ | –"]}, "path_PBEsol_strain_percent_and_stress_GPa": "0.0 -0.03; 1.0 2.9; 2.5 7.37; 5.0 14.4; 7.5 20.4; 10.0 24.9; 12.5 27.5; 15.0 29.0; 17.5 29.4; 18.1 29.3; 18.8 28.3; 20.0 26.7", "path_RPBE_strain_percent_and_stress_GPa": "0.0 0.01; 1.0 2.52; 2.5 6.28; 5.0 12.2; 7.5 17.5; 10.0 21.3; 12.5 23.6; 15.0 24.9; 17.5 25.4; 20.0 24.6", "at_the_highest_stress_r2SCAN": {"space_group": "P2/m (10)", "stresses_xx_yy_zz_yz_xz_xy_GPa_tension_positive": [0.01, 0.02, 29.5, 0.0, 0.0, 0.0], "bonds_in_the_cell_with_their_lengths_unstrained_and_here_ang": ["1 Ru–Ru: 2.91 to 3.32", "1 Si–Si: 2.91 to 3.32", "4 Ru–Si: 2.52 to 2.83", "1 Ru–Ru: 2.91 to 2.94", "1 Si–Si: 2.91 to 2.94", "1 Ru–Ru: 2.91 to 2.85", "1 Si–Si: 2.91 to 2.85", "4 Ru–Si: 2.52 to 2.43"], "structure": {"cell_ang": [[0.0, 1.222, 3.089], [0.0, -2.443, 1.638], [2.852, 0.0, 0.0]], "atoms_ang": ["Ru 0.000 0.000 0.000", "Si 1.426 -0.611 2.364"]}}, "run_times": ["r²SCAN relaxation of the crystal, in VASP (2 atoms): 210 s on 16 vCPUs (AMD EPYC).", "r²SCAN relaxations along the path, in VASP, 2 runs (2 atoms): 1,320 to 1,337 s each on 16 vCPUs (AMD EPYC).", "r²SCAN single point at the peak, and a trial of moments, in VASP (2 atoms): 788 s on 16 vCPUs (AMD EPYC).", "r²SCAN phonons and stiffness of the unstrained crystal, in VASP (32 atoms): 1,200 s on 32 vCPUs (AMD EPYC).", "r²SCAN phonons and stiffness of the strained crystal, in VASP, 4 runs (32 atoms): 4,478 to 5,679 s each on 32 vCPUs (AMD EPYC).", "PBEsol relaxation of the crystal, in VASP (2 atoms): 18 s on 16 vCPUs (AMD EPYC).", "PBEsol relaxations along the path, in VASP (2 atoms): 1,243 s on 16 vCPUs (AMD EPYC).", "RPBE relaxation of the crystal, in VASP (2 atoms): 32 s on 16 vCPUs (AMD EPYC).", "RPBE relaxations along the path, in VASP (2 atoms): 989 s on 16 vCPUs (AMD EPYC)."]}